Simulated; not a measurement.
{"series": "Wet etching by H₂O₂ with NH₃, as an oxidant, with 3 further water molecules: Si–H, with OH or GeH₃ on the centre", "what_changes": "the number of GeH₃ groups on the centre", "about": "These values are gathered from the members' own records, and the series may have further members that aren't given here. A pair of members is compared in the methods that have both. The methods disagree on it if two put it in opposite orders, each by more than any stated margin, and it's otherwise too close to tell if one is within that margin. Signs are counted likewise. A percentage is null where the mean size is within the margin. Agreement between methods doesn't show that they're right.", "quantities": [{"quantity": "the free-energy barrier at 25 °C, in kJ/mol, as the largest rise from the separate reactants, their complex or an intermediate", "methods_and_checks": ["Each cluster is a free molecule, whose name gives the bond that breaks after a dash, or as atoms 1 and 2 of its SMILES, and one step's rate isn't a film's etch rate. The functionals' values are def2-TZVPD single points by PySCF 2.15.1, in SMD water unless another continuum is named, on B3LYP-D4's structures, which a learned potential proposed, and with B3LYP-D4's vibrations. Any CCSD(T) is Psi4 1.11's DLPNO, with MP2's correction to the basis limit and ωB97M-V's solvation. The separate reactants are the cluster alone, and the etchant with its waters, each at 1 mol/L but for water, which is pure. Every method's barrier is along the path whose top is the lowest found by ωB97M-V, though it may start from a minimum beside that path, and every method's highest free energy is on that same path, which needn't be the lowest by the other methods. These calculations missed their check against measurements. ωB97M-V's barriers are 13 kJ/mol (17%) off on average for molecules in water, and order 49 of 53 clearly different pairs rightly, but its differences are about as far off as the measured ones are large. Against films' etch rates it's 27 kJ/mol (30%) off for Si, Ge and their compounds, and 44 (54%) too low for metals' oxides. It orders only 24 of 35 clear pairs of films rightly, and wrongly makes nitride faster than silica in dilute HF, and Ge slower than Si in H₂O₂.", "In our oxidations by peroxides, ωB97M-V is on average 14 kJ/mol (about 12% of the barrier) above CCSD(T) at 100 highest saddles whose O–O is over 1.7 Å, by up to 49, but on average level with it at 292 shorter ones. So a barrier with a long O–O is probably too high, and its choice between two mechanisms with unlike O–O lengths is unreliable.", "The products' complex is the lowest oxidised form that was found, which may lie further steps beyond the last saddle.", "The etchant's parts start together, and the cost of bringing them together from a dilute bath is left out."], "members": [{"member": "Si(OH)₃–H", "note": "Oxidation in several steps. Its zero leaves out the coming together of NH₃ and H₂O₂ from a dilute bath, whose free energy is +3 kJ/mol by ωB97M-V at 1 mol/L, from three waters round each.", "ωB97M-V": 85.9, "PBE0-D3(BJ)": 68.0, "r²SCAN-D4": 39.8, "LC-ωPBE-D3(BJ)": 107.1, "CCSD(T)": 76.7, "ωB97M-V in C-PCM": 86.6}, {"member": "Si(GeH₃)₃–H", "note": "Oxidation in several steps. Its zero leaves out the coming together of NH₃ and H₂O₂ from a dilute bath, whose free energy is +3 kJ/mol by ωB97M-V at 1 mol/L, from three waters round each.", "ωB97M-V": 121.5, "PBE0-D3(BJ)": 103.9, "r²SCAN-D4": 68.1, "LC-ωPBE-D3(BJ)": 145.4, "ωB97M-V in C-PCM": 125.6}], "agreement": {"margin": 4.0, "all methods": {"on_each_member's_sign": {"agree": 2, "disagree": 0}, "on_each_pair's_order": {"agree": 1, "disagree": 0}}, "PBE0-D3(BJ) against ωB97M-V": {"on_each_member's_sign": {"agree": 2, "disagree": 0}, "on_each_pair's_order": {"agree": 1, "disagree": 0}, "mean_difference": -17.8, "mean_absolute_difference_as_percent_of_the_mean_size": 17.1, "mean_absolute_difference_in_changes_between_members_as_percent_of_their_mean_size": 0.8}, "r²SCAN-D4 against ωB97M-V": {"on_each_member's_sign": {"agree": 2, "disagree": 0}, "on_each_pair's_order": {"agree": 1, "disagree": 0}, "mean_difference": -49.8, "mean_absolute_difference_as_percent_of_the_mean_size": 48.0, "mean_absolute_difference_in_changes_between_members_as_percent_of_their_mean_size": 20.5}, "LC-ωPBE-D3(BJ) against ωB97M-V": {"on_each_member's_sign": {"agree": 2, "disagree": 0}, "on_each_pair's_order": {"agree": 1, "disagree": 0}, "mean_difference": 22.5, "mean_absolute_difference_as_percent_of_the_mean_size": 21.7, "mean_absolute_difference_in_changes_between_members_as_percent_of_their_mean_size": 7.6}, "ωB97M-V in C-PCM against ωB97M-V": {"on_each_member's_sign": {"agree": 2, "disagree": 0}, "on_each_pair's_order": {"agree": 1, "disagree": 0}, "mean_difference": 2.4, "mean_absolute_difference_as_percent_of_the_mean_size": 2.3, "mean_absolute_difference_in_changes_between_members_as_percent_of_their_mean_size": 9.6}}}, {"quantity": "the path's highest free energy above the separate reactants at 25 °C, in kJ/mol", "methods_and_checks": ["Each cluster is a free molecule, whose name gives the bond that breaks after a dash, or as atoms 1 and 2 of its SMILES, and one step's rate isn't a film's etch rate. The functionals' values are def2-TZVPD single points by PySCF 2.15.1, in SMD water unless another continuum is named, on B3LYP-D4's structures, which a learned potential proposed, and with B3LYP-D4's vibrations. Any CCSD(T) is Psi4 1.11's DLPNO, with MP2's correction to the basis limit and ωB97M-V's solvation. The separate reactants are the cluster alone, and the etchant with its waters, each at 1 mol/L but for water, which is pure. Every method's barrier is along the path whose top is the lowest found by ωB97M-V, though it may start from a minimum beside that path, and every method's highest free energy is on that same path, which needn't be the lowest by the other methods. These calculations missed their check against measurements. ωB97M-V's barriers are 13 kJ/mol (17%) off on average for molecules in water, and order 49 of 53 clearly different pairs rightly, but its differences are about as far off as the measured ones are large. Against films' etch rates it's 27 kJ/mol (30%) off for Si, Ge and their compounds, and 44 (54%) too low for metals' oxides. It orders only 24 of 35 clear pairs of films rightly, and wrongly makes nitride faster than silica in dilute HF, and Ge slower than Si in H₂O₂.", "In our oxidations by peroxides, ωB97M-V is on average 14 kJ/mol (about 12% of the barrier) above CCSD(T) at 100 highest saddles whose O–O is over 1.7 Å, by up to 49, but on average level with it at 292 shorter ones. So a barrier with a long O–O is probably too high, and its choice between two mechanisms with unlike O–O lengths is unreliable.", "The products' complex is the lowest oxidised form that was found, which may lie further steps beyond the last saddle.", "The etchant's parts start together, and the cost of bringing them together from a dilute bath is left out."], "members": [{"member": "Si(OH)₃–H", "ωB97M-V": 85.9, "PBE0-D3(BJ)": 68.0, "r²SCAN-D4": 39.8, "LC-ωPBE-D3(BJ)": 107.1, "CCSD(T)": 76.7, "ωB97M-V in C-PCM": 86.6}, {"member": "Si(GeH₃)₃–H", "ωB97M-V": 121.5, "PBE0-D3(BJ)": 103.9, "r²SCAN-D4": 68.1, "LC-ωPBE-D3(BJ)": 145.4, "ωB97M-V in C-PCM": 125.6}], "agreement": {"margin": 4.0, "all methods": {"on_each_member's_sign": {"agree": 2, "disagree": 0}, "on_each_pair's_order": {"agree": 1, "disagree": 0}}, "PBE0-D3(BJ) against ωB97M-V": {"on_each_member's_sign": {"agree": 2, "disagree": 0}, "on_each_pair's_order": {"agree": 1, "disagree": 0}, "mean_difference": -17.8, "mean_absolute_difference_as_percent_of_the_mean_size": 17.1, "mean_absolute_difference_in_changes_between_members_as_percent_of_their_mean_size": 0.8}, "r²SCAN-D4 against ωB97M-V": {"on_each_member's_sign": {"agree": 2, "disagree": 0}, "on_each_pair's_order": {"agree": 1, "disagree": 0}, "mean_difference": -49.8, "mean_absolute_difference_as_percent_of_the_mean_size": 48.0, "mean_absolute_difference_in_changes_between_members_as_percent_of_their_mean_size": 20.5}, "LC-ωPBE-D3(BJ) against ωB97M-V": {"on_each_member's_sign": {"agree": 2, "disagree": 0}, "on_each_pair's_order": {"agree": 1, "disagree": 0}, "mean_difference": 22.5, "mean_absolute_difference_as_percent_of_the_mean_size": 21.7, "mean_absolute_difference_in_changes_between_members_as_percent_of_their_mean_size": 7.6}, "ωB97M-V in C-PCM against ωB97M-V": {"on_each_member's_sign": {"agree": 2, "disagree": 0}, "on_each_pair's_order": {"agree": 1, "disagree": 0}, "mean_difference": 2.4, "mean_absolute_difference_as_percent_of_the_mean_size": 2.3, "mean_absolute_difference_in_changes_between_members_as_percent_of_their_mean_size": 9.6}}}]}